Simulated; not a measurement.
{"formula": "InPo", "space_group": "R3m", "property": "band gap", "method": {"name": "HSE06, without phonons or spin–orbit coupling, but for the values that name the coupling", "program": "dft", "known_error": "In our tests on 27 semiconductors to which it gave under 1 eV, HSE06 missed the measured gap by 0.2 eV on average."}, "notes": ["HSE06's band edges were sought on its k-mesh, at points where the ground state's bands lie at or near their edges, and where its own levels pointed to a narrower gap. So a place that symmetry doesn't fix is usually taken from those bands, and is only rough.", "The change that spin–orbit coupling makes to the gap is from HSE06 made self-consistent with it.", "Coordinates of k are in the reciprocal axes of the conventional cell.", "The remaining notes are on the crystal's structure and ground state.", "Nearly all the compounds of Po from which the hull is built are copies of like elements' compounds, so a missing competing phase is likelier than usual."], "caution": "Some of these results are doubtful; see the notes after them.", "values": {"band_gap_eV": 0.06, "gap_type": "indirect, but nearly direct", "valence_top_at": "near k = (0.02, 0.02, 1.5)", "conduction_bottom_at": "zone-boundary point k = (0, 0, 1.5)", "least_direct_gap_eV": 0.09, "least_direct_gap_at": "zone-boundary point k = (0, 0, 1.5)", "band_gap_with_spin_orbit_eV": 0.06, "gap_type_with_spin_orbit": "indirect", "least_direct_gap_with_spin_orbit_eV": 0.14}, "structure": {"cell": {"a": 4.43, "c": 26.796}, "sites": [["In", "3a", 0, 0, 0], ["In", "3a", 0, 0, 0.1038], ["Po", "3a", 0, 0, 0.2796], ["Po", "3a", 0, 0, 0.491]], "relaxed_in": "r²SCAN+rVV10", "starting_structure": "a guess, made by putting other elements into another crystal's structure, with its cell estimated from like compounds, by learned potentials and a fit to DFT's volumes"}, "ground_state": {"method": "r²SCAN+rVV10", "program": "dft", "energy_above_hull_meV_per_atom": 0, "band_gap_eV": 0.0, "band_gap_with_spin_orbit_eV": 0.0, "magnetic_order": "none"}, "notes_on_the_results": {"notes": ["At their nearest, the two edges' k-points lie 0.05 Å⁻¹ apart.", "In so narrow a gap the coupling may have inverted the bands, which this calculation doesn't check.", "The remaining notes are on the crystal's structure and ground state.", "The ground state's bands, in r²SCAN+rVV10, touch or overlap only slightly, and that functional can close a real gap."]}, "run_times": {"this_property": ["HSE06 single point with band energies, 3 runs (4 atoms, 100 k-points, bands at 3 k-points): 31 to 34 s each on 16 vCPUs (AMD EPYC), summing to 99 s.", "HSE06+SOC single point with band energies, 6 runs (4 atoms, 100 k-points): from 4.4 min (bands at 4 k-points) to 15 min (bands at 19 k-points) on 16 vCPUs, summing to 73 min.", "Together these used 20 vCPU-hours."]}}